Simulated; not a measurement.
{"series": "Paramagnetic pairs with O on a site of N in wurtzite GaN, at the charge +1", "what_changes": "its partner (a small v is a vacancy)", "about": "These values are gathered from the members' own records, and the series may have further members that aren't given here. A pair of members is compared in the methods that have both. The methods disagree on it if two put it in opposite orders, each by more than any stated margin, and it's otherwise too close to tell if one is within that margin. Signs are counted likewise. A percentage is null where the mean size is within the margin. Agreement between methods doesn't show that they're right.", "quantities": [{"quantity": "the principal hyperfine coupling of ⁶⁹Ga, for the shell and along the axis where it's largest in HSE06, in MHz", "methods_and_checks": ["These are calculated by DFT in VASP, in HSE06, a dielectric-dependent PBE0, r²SCAN and PBEsol, all at HSE06's static structure, with no spin–orbit coupling. Even in the hybrids, a small isotropic part can be off by tens of per cent or more for that reason, as each record's tests on radicals show. Each cell has one k-point. For the same spin density a coupling goes as 1/S. Against measured couplings, HSE06's median error in size was 7% for nuclei other than transition-metal guests' own, which passed our check, and 39% for those, which missed it: d³ and d⁵ ions were too small, and the d⁷ and d⁸ ions of Co, Ni and Cu too large."], "members": [{"member": "F_i, S = 1/2", "note": "never the lowest charge", "HSE06": -109.0, "DD-PBE0": -105.0, "r²SCAN": -111.0, "PBEsol": -94.0}, {"member": "Fe_Ga, S = 5/2", "HSE06": 8.87, "DD-PBE0": 9.68, "r²SCAN": 9.97, "PBEsol": 13.2}, {"member": "Li_Ga, S = 1", "HSE06": -57.8, "DD-PBE0": -55.7, "r²SCAN": -56.6, "PBEsol": -38.3}, {"member": "Mn_Ga, S = 2", "HSE06": 19.2, "DD-PBE0": 19.6, "r²SCAN": 22.6, "PBEsol": 22.7}, {"member": "v_Ga, S = 3/2", "note": "another state is close", "HSE06": -36.2, "DD-PBE0": -35.2, "r²SCAN": -37.9, "PBEsol": -32.6}, {"member": "v_N, S = 1/2", "HSE06": 1874.0, "DD-PBE0": 1843.0, "r²SCAN": 1896.0, "PBEsol": 1684.0}], "agreement": {"margin": 1.0, "all methods": {"on_each_member's_sign": {"agree": 6, "disagree": 0}, "on_each_pair's_order": {"agree": 15, "disagree": 0}}, "DD-PBE0 against HSE06": {"on_each_member's_sign": {"agree": 6, "disagree": 0}, "on_each_pair's_order": {"agree": 15, "disagree": 0}, "mean_difference": -3.78, "mean_absolute_difference_as_percent_of_the_mean_size": 1.9, "mean_absolute_difference_in_changes_between_members_as_percent_of_their_mean_size": 1.8}, "r²SCAN against HSE06": {"on_each_member's_sign": {"agree": 6, "disagree": 0}, "on_each_pair's_order": {"agree": 15, "disagree": 0}, "mean_difference": 4.0, "mean_absolute_difference_as_percent_of_the_mean_size": 1.5, "mean_absolute_difference_in_changes_between_members_as_percent_of_their_mean_size": 1.3}, "PBEsol against HSE06": {"on_each_member's_sign": {"agree": 6, "disagree": 0}, "on_each_pair's_order": {"agree": 15, "disagree": 0}, "mean_difference": -24.0, "mean_absolute_difference_as_percent_of_the_mean_size": 11.2, "mean_absolute_difference_in_changes_between_members_as_percent_of_their_mean_size": 10.6}}}, {"quantity": "the principal hyperfine coupling of ¹⁴N, for the shell and along the axis where it's largest in HSE06, in MHz", "methods_and_checks": ["These are calculated by DFT in VASP, in HSE06, a dielectric-dependent PBE0, r²SCAN and PBEsol, all at HSE06's static structure, with no spin–orbit coupling. Even in the hybrids, a small isotropic part can be off by tens of per cent or more for that reason, as each record's tests on radicals show. Each cell has one k-point. For the same spin density a coupling goes as 1/S. Against measured couplings, HSE06's median error in size was 7% for nuclei other than transition-metal guests' own, which passed our check, and 39% for those, which missed it: d³ and d⁵ ions were too small, and the d⁷ and d⁸ ions of Co, Ni and Cu too large."], "members": [{"member": "F_i, S = 1/2", "note": "never the lowest charge", "HSE06": 111.0, "DD-PBE0": 107.0, "r²SCAN": 136.0, "PBEsol": 92.4}, {"member": "Fe_Ga, S = 5/2", "HSE06": 6.88, "DD-PBE0": 6.76, "r²SCAN": 8.28, "PBEsol": 6.06}, {"member": "Li_Ga, S = 1", "HSE06": 47.6, "DD-PBE0": 44.0, "r²SCAN": 50.8, "PBEsol": 26.6}, {"member": "Mn_Ga, S = 2", "HSE06": -6.73, "DD-PBE0": -5.89, "r²SCAN": -4.87, "PBEsol": -4.03}, {"member": "v_Ga, S = 3/2", "note": "another state is close", "HSE06": 37.4, "DD-PBE0": 36.1, "r²SCAN": 45.4, "PBEsol": 28.2}, {"member": "v_N, S = 1/2", "HSE06": 20.1, "DD-PBE0": 19.9, "r²SCAN": 21.7, "PBEsol": 18.7}], "agreement": {"margin": 1.0, "all methods": {"on_each_member's_sign": {"agree": 6, "disagree": 0}, "on_each_pair's_order": {"agree": 14, "disagree": 1}}, "DD-PBE0 against HSE06": {"on_each_member's_sign": {"agree": 6, "disagree": 0}, "on_each_pair's_order": {"agree": 15, "disagree": 0}, "mean_difference": -1.4, "mean_absolute_difference_as_percent_of_the_mean_size": 4.4, "mean_absolute_difference_in_changes_between_members_as_percent_of_their_mean_size": 4.9}, "r²SCAN against HSE06": {"on_each_member's_sign": {"agree": 6, "disagree": 0}, "on_each_pair's_order": {"agree": 15, "disagree": 0}, "mean_difference": 6.84, "mean_absolute_difference_as_percent_of_the_mean_size": 17.9, "mean_absolute_difference_in_changes_between_members_as_percent_of_their_mean_size": 19.0}, "PBEsol against HSE06": {"on_each_member's_sign": {"agree": 6, "disagree": 0}, "on_each_pair's_order": {"agree": 14, "disagree": 1}, "mean_difference": -8.05, "mean_absolute_difference_as_percent_of_the_mean_size": 23.4, "mean_absolute_difference_in_changes_between_members_as_percent_of_their_mean_size": 24.7}}}]}